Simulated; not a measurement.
{"material": "amorphous Si₈₉Al₁₁ oxynitride with 26% N", "family": "silicate, aluminate and oxynitride glasses", "design": {"Al": 11, "Mg": 0, "Sr": 0, "La": 0, "Y": 0, "Sc": 0, "Ta": 0, "Ti": 0, "nitrogen": 26}, "nominal_atomic_percent": {"Si": 32.71, "Al": 4.04, "O": 46.81, "N": 16.45}, "method": "One small cell of this glass, which a learned potential quenched from the melt. r²SCAN in the DFT code relaxed the atoms without spin, in a cell whose volume the potential had set, and HSE06 was run on the result. A gap lies between a cell's highest filled and lowest empty levels at Γ, so tail and defect states count. The formation energy is from the elements' crystals and O₂ and N₂ molecules, with no correction. The quench is many orders of magnitude faster than any real melt's, and the glass has no hydrogen or pores, so a deposited film may be denser or lighter. This composition may crystallise, unmix or lose nitrogen when it is really melted.", "check_against_measurements": "None of these values has been checked against measurements.", "atoms_in_the_cell": {"Al": 3, "N": 13, "O": 37, "Si": 26}, "shows_crystalline_order": false, "formation_energy_ev_per_atom": -2.376, "r2scan_gap_ev": 3.662, "hse06_gap_ev": 4.558, "relaxation": {"converged": true, "steps": 7, "energy_change_ev": -0.101, "largest_force_left_ev_per_angstrom": 0.017}, "structure_from_the_learned_potential": {"cubic_cell_side_angstrom": 10.134, "positions_angstrom": {"Al": [[3.014, 7.371, 7.259], [10.048, 7.237, 6.488], [3.0, 0.658, 8.804]], "N": [[1.579, 7.835, 5.799], [1.241, 1.465, 9.437], [1.991, 4.416, 8.876], [9.476, 7.804, 8.09], [0.452, 8.937, 0.506], [4.139, 0.447, 0.259], [1.912, 0.117, 7.29], [5.894, 7.761, 5.141], [0.111, 2.661, 7.492], [5.063, 9.23, 2.887], [9.143, 6.511, 0.488], [6.961, 4.859, 9.658], [4.381, 1.675, 8.208]], "O": [[6.722, 1.257, 9.433], [2.86, 8.8, 1.577], [3.265, 1.07, 2.825], [5.304, 2.058, 5.606], [5.691, 3.921, 7.428], [7.87, 2.204, 6.061], [8.055, 9.115, 9.611], [4.199, 5.499, 10.049], [9.111, 1.144, 0.384], [8.239, 4.319, 1.862], [6.486, 6.466, 7.475], [8.275, 4.55, 7.254], [3.514, 5.77, 6.88], [3.207, 3.26, 6.554], [9.255, 0.267, 7.602], [1.025, 7.872, 3.049], [1.906, 6.406, 1.006], [1.671, 2.931, 4.005], [6.804, 3.209, 3.786], [5.099, 3.04, 0.394], [7.004, 0.608, 4.206], [7.64, 8.372, 3.258], [0.837, 1.126, 2.123], [1.338, 5.537, 3.949], [3.462, 7.16, 3.944], [8.718, 7.318, 5.427], [1.193, 4.85, 6.28], [2.301, 7.111, 8.799], [4.474, 8.275, 7.438], [3.64, 9.397, 5.202], [5.738, 4.941, 2.006], [1.355, 0.377, 4.617], [7.051, 0.222, 1.649], [9.544, 3.771, 4.999], [6.998, 9.026, 7.197], [9.638, 3.887, 9.913], [7.321, 5.763, 3.919]], "Si": [[0.552, 1.025, 7.788], [4.698, 2.708, 6.952], [0.463, 0.569, 0.652], [5.143, 1.641, 9.704], [9.478, 7.847, 9.817], [2.607, 5.838, 9.768], [8.54, 4.985, 0.383], [7.434, 7.273, 4.448], [2.529, 4.561, 7.205], [7.039, 4.548, 2.915], [6.701, 9.673, 3.046], [1.793, 1.409, 3.417], [8.984, 3.297, 6.473], [5.902, 7.852, 6.857], [0.685, 3.279, 9.028], [6.834, 4.952, 7.948], [4.525, 8.368, 4.276], [5.49, 4.617, 0.429], [1.857, 7.058, 4.177], [0.95, 4.195, 4.749], [6.747, 2.037, 4.892], [8.396, 9.096, 7.928], [2.116, 9.595, 5.732], [3.886, 10.016, 1.842], [7.704, 0.439, 0.239], [1.515, 7.939, 1.483]]}}, "structure_relaxed_by_dft": {"cubic_cell_side_angstrom": 10.134, "positions_angstrom": {"Al": [[3.033, 7.35, 7.27], [10.029, 7.324, 6.476], [3.006, 0.674, 8.814]], "N": [[1.586, 7.831, 5.801], [1.225, 1.474, 9.432], [1.99, 4.428, 8.851], [9.462, 7.825, 8.087], [0.452, 8.931, 0.508], [4.128, 0.47, 0.28], [1.898, 0.115, 7.307], [5.905, 7.77, 5.137], [0.111, 2.669, 7.483], [5.058, 9.234, 2.907], [9.132, 6.501, 0.483], [6.958, 4.859, 9.657], [4.39, 1.67, 8.208]], "O": [[6.723, 1.27, 9.462], [2.829, 8.841, 1.612], [3.287, 1.07, 2.87], [5.328, 2.014, 5.602], [5.716, 3.906, 7.412], [7.881, 2.227, 6.041], [8.056, 9.108, 9.63], [4.195, 5.513, 10.034], [9.101, 1.131, 0.434], [8.239, 4.312, 1.863], [6.497, 6.457, 7.463], [8.29, 4.56, 7.255], [3.533, 5.759, 6.891], [3.246, 3.241, 6.524], [9.223, 0.295, 7.626], [1.014, 7.865, 3.053], [1.926, 6.415, 1.014], [1.651, 2.926, 3.987], [6.789, 3.183, 3.752], [5.08, 3.056, 0.377], [7.04, 0.58, 4.216], [7.639, 8.338, 3.217], [0.872, 1.101, 2.115], [1.328, 5.54, 3.931], [3.46, 7.164, 3.953], [8.715, 7.327, 5.404], [1.239, 4.785, 6.254], [2.292, 7.127, 8.8], [4.481, 8.263, 7.444], [3.634, 9.407, 5.217], [5.735, 4.953, 1.996], [1.352, 0.395, 4.634], [7.021, 0.215, 1.655], [9.535, 3.81, 4.985], [6.978, 9.037, 7.213], [9.638, 3.884, 9.908], [7.311, 5.742, 3.925]], "Si": [[0.53, 1.028, 7.805], [4.727, 2.69, 6.94], [0.458, 0.562, 0.653], [5.139, 1.652, 9.709], [9.463, 7.843, 9.826], [2.609, 5.858, 9.762], [8.526, 4.974, 0.386], [7.429, 7.261, 4.421], [2.56, 4.537, 7.183], [7.026, 4.536, 2.901], [6.701, 9.649, 3.053], [1.808, 1.401, 3.415], [8.988, 3.321, 6.46], [5.906, 7.839, 6.859], [0.69, 3.291, 9.023], [6.843, 4.947, 7.945], [4.521, 8.372, 4.288], [5.477, 4.627, 0.422], [1.858, 7.051, 4.171], [0.95, 4.193, 4.73], [6.766, 2.024, 4.876], [8.37, 9.103, 7.95], [2.111, 9.601, 5.737], [3.888, 10.026, 1.859], [7.693, 0.434, 0.258], [1.515, 7.939, 1.495]]}}, "run_times": ["a learned potential's quench at 7 K/ps in LAMMPS, 4 melts to a run, 4 runs (400 to 403 atoms): 4,050 to 5,487 s each on 4 vCPUs (AMD EPYC).", "a learned potential's quench of 6 small cells in LAMMPS (79 atoms): 349 s on 4 vCPUs (AMD EPYC).", "r²SCAN relaxation, 6 runs (79 atoms): 10 to 52 s each on 16 vCPUs (AMD EPYC, Intel Xeon).", "r²SCAN single point, 6 runs (79 atoms): 5 to 11 s each on 16 vCPUs (AMD EPYC, Intel Xeon).", "HSE06 single point, 6 runs (79 atoms): 12 to 21 s each on 16 vCPUs (AMD EPYC, Intel Xeon)."]}